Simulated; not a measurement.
{"formula": "Cs2Pb2(CO3)3", "space_group": "I2_13", "property": "orbital make-up of the electronic states", "method": {"name": "r²SCAN, with Löwdin's projections of the states", "program": "our DFT code", "known_error": "In our tests on 61 crystals, our DFT code and VASP agreed within 0.05 eV on a centre and 1 point on a share nine times in ten, but another choice of orbitals often changes a share by 10 to 60% of itself, and typically moves a centre by 0.1 eV, or by 0.3 for an early metal's d and 0.7 for a metal's p."}, "notes": ["Our DFT code projects the states on free atoms' orbitals, made orthogonal by Löwdin's method, and our own script averages over energy, so counts and shares are approximate.", "A shell's centre is the mean energy of the middle 80% of its filled states, over all its element's atoms, and its marks are the means around their 10% and 90% points. Its count includes its share of the bonds, so a formally empty shell has one too.", "What a shell has below the lowest energy that is counted, as in the 2s bands of N, O and F, is left out, so its count can be short.", "Energies are from the valence-band top, and states are counted down to −12 eV, or −17 for Cs 5p and Pb 6s. A shell may have gaps between its marks, so its centre is a mean and needn't be a level. Weight in a distant band can pull a mark far out, and the centre too.", "The shares of the highest filled and the lowest empty state are means over any states that are degenerate with them. Those within 0.3 eV can differ, since a flatter band nearby can outweigh that state.", "The rest of the states lies in shells that aren't named, such as most elements' outer s, or in no orbital, as between the atoms. Most metals' empty p shells aren't projected on, so their neighbours' counts and shares take in part of that weight.", "The empty d shell of Cs isn't projected on, so the other atoms' shares take in part of that weight.", "These states are calculated without spin–orbit coupling, which would split Cs 5p and Pb 6p.", "The remaining notes are on the crystal's structure and ground state.", "The gap in r²SCAN is typically 20 to 30% too narrow, by our tests.", "With spin–orbit coupling a gap in r²SCAN is usually too narrow, so it needn't be nearer the real one than the gap without."], "structure": {"cell": {"a": 10.144}, "sites": [["Cs", "8a", 0.3096, 0.3096, 0.3096], ["Pb", "8a", 0.0492, 0.0492, 0.0492], ["C", "12b", 0.3391, 0, 0.25], ["O", "12b", 0.4655, 0, 0.25], ["O", "24c", 0.0032, 0.1395, 0.276]], "relaxed_in": "r²SCAN", "starting_structure": "a guess, made by putting other elements into another crystal's structure, and relaxing or resizing it with learned potentials"}, "values": {"filled_shells": {"Cs 5p": {"electrons_per_atom": 5.9, "centre_eV": -7.59, "lower_mark_eV": -8.3, "upper_mark_eV": -5.9}, "Pb 6s": {"electrons_per_atom": 1.9, "centre_eV": -5.43, "lower_mark_eV": -8.9, "upper_mark_eV": -0.9}, "Pb 6p": {"electrons_per_atom": 0.9, "centre_eV": -4.14, "lower_mark_eV": -8.5, "upper_mark_eV": -1.3}, "C 2p": {"electrons_per_atom": 1.4, "centre_eV": -6.28, "lower_mark_eV": -7.9, "upper_mark_eV": -5.5}, "O 2p": {"electrons_per_atom": 4.8, "centre_eV": -3.44, "lower_mark_eV": -7.6, "upper_mark_eV": -0.9}}, "shares_within_0.3_eV_of_the_valence_band_top_percent": {"O 2p": 78, "Pb 6s": 16, "Pb 6p": 4, "the rest": 1}, "shares_within_0.3_eV_of_the_conduction_band_bottom_percent": {"Pb 6p": 47, "C 2p": 12, "O 2p": 7, "Pb 6s": 1, "the rest": 33}, "shares_of_the_highest_filled_state_percent": {"O 2p": 78, "Pb 6s": 17, "Pb 6p": 4, "the rest": 1}, "shares_of_the_lowest_empty_state_percent": {"Pb 6p": 43, "C 2p": 12, "O 2p": 6, "the rest": 38}}, "ground_state": {"method": "r²SCAN", "program": "our DFT code", "energy_above_hull_meV_per_atom": 0, "magnetic_order": "none"}, "notes_on_the_results": {"notes": ["The highest energy at which Cs 5p holds most of the states is −7.30 eV, with no empty range between that and the next filled states."]}, "run_times": {"this_property": ["Our DFT code, r²SCAN single point with density of states (32 atoms, 4×4×4 k-mesh, 8×8×8 k-mesh for the density of states): 91 s on 16 vCPUs (Intel Xeon)."]}}